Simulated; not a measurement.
{"series": "Pairs of O on a site of As with a defect on a site of Ga in zinc-blende GaAs, at the charge -1", "what_changes": "the partner", "about": "These values are gathered from the members' own records, and the series may have further members that aren't given here. A pair of members is compared in the methods that have both. The methods disagree on it if two put it in opposite orders, each by more than any stated margin, and it's otherwise too close to tell if one is within that margin. Signs are counted likewise. A percentage is null where the mean size is within the margin. Agreement between methods doesn't show that they're right.", "quantities": [{"quantity": "the relaxation volume with the Fermi level tied to the valence band's edge, in Å³", "methods_and_checks": ["Plane-wave PAW DFT, from supercells' stresses, with each method on its own lattice. Against measurements, and as a share of their mean size, HSE06 missed the volumes of 12 dopants in Si, Ge, GaAs and diamond by 20% on average, the pressure shifts of 16 levels in Si, Ge, GaAs and InP by 19%, and the traceless dipoles of 6 defects in Si and diamond by 26%, with every clear sign right. Most of those levels' shifts are largely the band's own. No other host was checked, and so no oxide or nitride."], "members": [{"member": "As on a site of Ga", "HSE06": -14.0, "DD-r²SCAN": -13.6, "r²SCAN": -13.7}, {"member": "B on a site of Ga", "HSE06": -26.4, "DD-r²SCAN": -25.9, "r²SCAN": -26.2}, {"member": "Cu on a site of Ga", "HSE06": -20.1, "DD-r²SCAN": -20.6, "r²SCAN": -20.7}, {"member": "Mg on a site of Ga", "HSE06": -12.8, "DD-r²SCAN": -12.5, "r²SCAN": -12.7}, {"member": "a vacancy of Ga", "HSE06": -29.8, "DD-r²SCAN": -29.5, "r²SCAN": -30.7}], "agreement": {"margin": 0.7, "all methods": {"on_each_member's_sign": {"agree": 5, "disagree": 0}, "on_each_pair's_order": {"agree": 10, "disagree": 0}}, "DD-r²SCAN against HSE06": {"on_each_member's_sign": {"agree": 5, "disagree": 0}, "on_each_pair's_order": {"agree": 10, "disagree": 0}, "mean_difference": 0.2, "mean_absolute_difference_as_percent_of_the_mean_size": 1.9, "mean_absolute_difference_in_changes_between_members_as_percent_of_their_mean_size": 4.5}, "r²SCAN against HSE06": {"on_each_member's_sign": {"agree": 5, "disagree": 0}, "on_each_pair's_order": {"agree": 10, "disagree": 0}, "mean_difference": -0.18, "mean_absolute_difference_as_percent_of_the_mean_size": 2.0, "mean_absolute_difference_in_changes_between_members_as_percent_of_their_mean_size": 6.9}}}]}